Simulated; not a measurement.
{"material": "amorphous Si₅₉Y₄₁ oxynitride with 8% N", "family": "silicate, aluminate and oxynitride glasses", "design": {"Al": 0, "Mg": 0, "Sr": 0, "La": 0, "Y": 41, "Sc": 0, "Ta": 0, "Ti": 0, "nitrogen": 8}, "nominal_atomic_percent": {"Si": 21.64, "Y": 15.04, "O": 58.25, "N": 5.07}, "method": "One small cell of this glass, which a learned potential quenched from the melt. r²SCAN in the DFT code relaxed the atoms without spin, in a cell whose volume the potential had set, and HSE06 was run on the result. A gap lies between a cell's highest filled and lowest empty levels at Γ, so tail and defect states count. The formation energy is from the elements' crystals and O₂ and N₂ molecules, with no correction. The quench is many orders of magnitude faster than any real melt's, and the glass has no hydrogen or pores, so a deposited film may be denser or lighter. This composition may crystallise, unmix or lose nitrogen when it is really melted.", "check_against_measurements": "None of these values has been checked against measurements.", "atoms_in_the_cell": {"N": 4, "O": 46, "Si": 17, "Y": 12}, "shows_crystalline_order": false, "formation_energy_ev_per_atom": -3.098, "r2scan_gap_ev": 3.72, "hse06_gap_ev": 4.645, "relaxation": {"converged": true, "steps": 14, "energy_change_ev": -0.159, "largest_force_left_ev_per_angstrom": 0.03}, "structure_from_the_learned_potential": {"cubic_cell_side_angstrom": 10.235, "positions_angstrom": {"N": [[9.173, 9.459, 6.808], [7.216, 2.106, 0.283], [0.88, 0.786, 3.719], [2.495, 9.942, 5.603]], "O": [[4.371, 5.586, 3.402], [9.909, 8.773, 2.528], [6.849, 0.013, 8.46], [5.146, 8.427, 7.608], [2.314, 10.022, 8.143], [8.629, 4.232, 9.472], [2.496, 8.708, 0.122], [2.064, 4.137, 3.204], [9.91, 2.168, 8.134], [6.086, 4.535, 10.111], [8.675, 5.907, 6.223], [2.823, 7.162, 7.586], [8.565, 8.752, 0.198], [2.943, 4.609, 5.906], [9.582, 6.239, 0.695], [7.939, 6.788, 8.882], [8.879, 0.893, 1.985], [0.442, 3.973, 5.532], [6.967, 2.287, 3.008], [7.992, 3.96, 4.752], [5.289, 5.924, 7.246], [2.371, 6.27, 1.804], [4.19, 6.388, 0.043], [3.221, 1.166, 10.204], [8.999, 3.651, 1.741], [6.624, 6.186, 4.858], [5.545, 2.936, 5.167], [0.26, 7.663, 8.894], [3.603, 4.131, 9.025], [0.906, 4.272, 0.164], [4.383, 7.42, 5.315], [5.79, 7.669, 2.952], [2.631, 2.177, 6.965], [3.997, 4.064, 1.36], [0.743, 0.621, 10.014], [8.956, 6.254, 3.511], [1.006, 4.98, 7.779], [5.533, 9.787, 1.455], [7.92, 1.64, 5.587], [8.447, 9.902, 4.098], [2.509, 8.711, 3.148], [6.845, 3.323, 7.905], [4.646, 0.748, 7.131], [6.632, 9.584, 5.917], [3.468, 1.057, 3.335], [1.137, 6.605, 5.448]], "Si": [[9.603, 4.578, 0.519], [7.007, 2.656, 4.632], [2.385, 10.153, 3.907], [7.138, 3.451, 9.497], [3.03, 0.591, 6.884], [4.518, 4.822, 10.187], [1.432, 5.142, 6.187], [5.811, 9.91, 7.336], [8.054, 2.293, 1.72], [3.163, 4.989, 2.468], [2.183, 10.179, 9.817], [8.164, 5.589, 4.704], [4.288, 7.158, 6.945], [5.261, 6.72, 4.138], [8.183, 10.216, 5.698], [9.794, 0.044, 3.105], [9.123, 7.389, 9.756]], "Y": [[8.92, 0.392, 9.019], [4.748, 1.496, 1.547], [7.276, 7.353, 7.043], [7.453, 8.937, 2.092], [1.953, 6.314, 9.509], [1.599, 2.717, 8.997], [9.032, 3.774, 7.073], [4.001, 8.12, 1.561], [4.699, 3.769, 6.978], [1.959, 2.634, 4.666], [0.996, 8.438, 6.827], [0.751, 7.026, 3.193]]}}, "structure_relaxed_by_dft": {"cubic_cell_side_angstrom": 10.235, "positions_angstrom": {"N": [[9.24, 9.497, 6.782], [7.064, 2.197, 0.381], [0.881, 0.752, 3.71], [2.51, 9.979, 5.592]], "O": [[4.251, 5.81, 3.283], [9.888, 8.785, 2.473], [6.908, 10.233, 8.444], [5.155, 8.435, 7.648], [2.384, 10.034, 8.137], [8.616, 4.182, 9.515], [2.544, 8.722, 0.16], [2.182, 4.015, 3.211], [9.942, 2.182, 8.105], [6.082, 4.645, 10.057], [8.627, 5.93, 6.173], [2.825, 7.165, 7.606], [8.498, 8.698, 0.182], [2.938, 4.664, 5.936], [9.626, 6.208, 0.678], [8.05, 6.702, 8.837], [8.883, 0.902, 1.935], [0.456, 3.993, 5.547], [6.986, 2.247, 3.061], [8.027, 3.918, 4.782], [5.306, 5.936, 7.306], [2.224, 6.194, 1.761], [4.157, 6.431, 0.063], [3.247, 1.181, 10.197], [9.017, 3.627, 1.762], [6.536, 6.033, 4.803], [5.543, 2.946, 5.163], [0.285, 7.748, 8.941], [3.584, 4.187, 9.024], [0.899, 4.219, 0.151], [4.412, 7.413, 5.367], [5.82, 7.773, 3.047], [2.694, 2.19, 6.956], [4.024, 4.099, 1.347], [0.784, 0.604, 9.956], [8.895, 6.222, 3.492], [0.941, 5.07, 7.763], [5.5, 9.773, 1.419], [7.876, 1.597, 5.632], [8.435, 9.911, 4.069], [2.453, 8.643, 3.194], [6.837, 3.309, 7.937], [4.707, 0.763, 7.114], [6.679, 9.499, 5.947], [3.484, 0.964, 3.277], [1.109, 6.638, 5.425]], "Si": [[9.61, 4.542, 0.53], [7.011, 2.637, 4.673], [2.385, 10.125, 3.89], [7.093, 3.484, 9.525], [3.092, 0.598, 6.873], [4.51, 4.872, 10.176], [1.423, 5.188, 6.183], [5.848, 9.895, 7.346], [8.02, 2.301, 1.746], [3.121, 4.986, 2.424], [2.241, 10.173, 9.81], [8.11, 5.55, 4.681], [4.3, 7.163, 6.991], [5.246, 6.752, 4.147], [8.193, 10.192, 5.684], [9.792, 0.047, 3.07], [9.151, 7.374, 9.764]], "Y": [[9.012, 0.33, 8.9], [4.756, 1.505, 1.543], [7.261, 7.319, 7.078], [7.414, 8.965, 2.073], [1.931, 6.319, 9.52], [1.623, 2.667, 9.009], [9.057, 3.842, 7.134], [3.982, 8.089, 1.639], [4.674, 3.773, 6.979], [1.91, 2.606, 4.724], [1.053, 8.477, 6.793], [0.685, 7.034, 3.18]]}}, "run_times": ["a learned potential's quench at 7 K/ps in LAMMPS, 4 melts to a run, 4 runs (398 atoms): 3,286 to 3,378 s each on 4 vCPUs (Intel Xeon).", "a learned potential's quench of 6 small cells in LAMMPS (79 atoms): 200 s on 4 vCPUs (AMD EPYC).", "r²SCAN relaxation, 6 runs (79 to 82 atoms): 21 to 116 s each on 16 vCPUs (AMD EPYC, Intel Xeon).", "r²SCAN single point, 6 runs (79 to 82 atoms): 7 to 14 s each on 16 vCPUs (AMD EPYC).", "HSE06 single point, 6 runs (79 to 82 atoms): 18 to 26 s each on 16 vCPUs (AMD EPYC, Intel Xeon)."]}